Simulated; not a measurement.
{"formula": "AgB2S4O16", "space_group": "P-1", "property": "surface energy and band edges", "of": {"face": "(1 0 2)", "termination": "O, with O at 0.32 Å, S at 0.87 Å, half a plane of O at 1.11 Å, O at 1.47 Å, O at 2.06 Å and SO2 at 2.51 Å beneath it as cut"}, "method": {"name": "r²SCAN on a slab, with HSE06 for the band edges that are marked so", "program": "dft"}, "notes": ["The cut isn't flat, but goes round some atoms.", "The cut breaks 5.0 Ag–O (2.13 to 2.20 Å) bonds per nm², for the two new faces together.", "The slab is bare and stoichiometric. A learned potential (PET-OMat) chose its cut and starting positions, from which r²SCAN relaxed it, with its middle held.", "The remaining notes are on the crystal's structure and ground state.", "r²SCAN can choose the wrong magnetic order, or give one to a crystal that really has none."], "caution": "Some of these results are doubtful; see the notes after them.", "structure": {"cell": {"a": 5.533, "b": 7.157, "c": 8.347, "alpha": 74.27, "beta": 69.74, "gamma": 85.89}, "sites": [["Ag", "1a", 0, 0, 0], ["B", "2i", 0.1031, 0.2705, 0.4766], ["S", "2i", 0.0865, 0.4361, 0.7351], ["S", "2i", 0.2686, 0.9943, 0.2981], ["O", "2i", 0.0804, 0.0784, 0.2137], ["O", "2i", 0.0769, 0.7063, 0.1082], ["O", "2i", 0.1152, 0.4334, 0.3237], ["O", "2i", 0.1668, 0.7965, 0.429], ["O", "2i", 0.2174, 0.3328, 0.5888], ["O", "2i", 0.2772, 0.5375, 0.7574], ["O", "2i", 0.2793, 0.1198, 0.4172], ["O", "2i", 0.478, 0.0326, 0.8117]], "relaxed_in": "r²SCAN", "starting_structure": "a guess, made by putting other elements into another crystal's structure, and relaxing or resizing it with learned potentials", "slab": {"atoms": 115, "thickness_A": 18.6, "surface_cell": {"a": 7.16, "b": 11.32, "gamma": 82.5}}}, "values": {"surface_energy_J_per_m2": null, "ionisation_energy_eV": null, "electron_affinity_eV": null}, "ground_state": {"method": "r²SCAN", "program": "dft", "energy_above_hull_meV_per_atom": 0, "magnetic_order": "ferromagnetic", "kind_of_order_is_decided_in_this_method": false}, "notes_on_the_results": {"notes": ["The slab, or the cell that it's set against, may not have kept the crystal's state of spins and orbitals, since the slab has under a quarter of that cell's gap. So its figures are unreliable, and none is given as a value.", "The remaining notes are on the crystal's structure and ground state.", "The magnetic order is undecided, since the lowest states are too close to rank with confidence.", "The gap depends on the order: in r²SCAN and on the same k-points, another state, with opposed spins and no net moment, has a gap that is 0.06 eV wider.", "Without a U, the gap in r²SCAN of a compound with moments on an open d shell can be several times too narrow."], "on_the_method": {"known_error": "None applies, since it gives no value."}}, "run_times": {"this_property": ["The learned potential PET-OMat, first guess at the structure, which DFT may not use (23 atoms): 12 s on 4 vCPUs (Intel Xeon).", "The learned potential PET-OMat, screening and relaxations of candidate slabs, 3 runs (at most 96 atoms): from 2.2 min (1 face) to 18 min (15 faces) on 16 vCPUs, summing to 24 min.", "r²SCAN relaxation in a fixed cell, 7 runs (spin-polarised, cell with vacuum): from 45 s (46 atoms, 12 k-points, 9 steps) to 9.6 min (115 atoms, 24 k-points, 10 steps) on 16 vCPUs, summing to 33 min.", "r²SCAN single point, 12 runs (spin-polarised): from 14 s (46 atoms, 6 k-points, cell with vacuum) to 4.8 min (115 atoms, 40 k-points, cell with vacuum) on 16 vCPUs, summing to 18 min.", "r²SCAN single point with band energies, 5 runs (spin-polarised): from 9 s (23 atoms, 36 k-points, bands at 1 k-point) to 8.4 min (115 atoms, 40 k-points, bands at 17 k-points, cell with vacuum) on 16 vCPUs, summing to 15 min.", "HSE06 single point with band energies (23 atoms, 36 k-points, bands at 4 k-points, spin-polarised): 47 s on 16 vCPUs (AMD EPYC).", "HSE06 single point, 3 runs (spin-polarised, cell with vacuum): from 96 s (46 atoms, 6 k-points) to 6.8 min (69 atoms, 6 k-points) on 16 vCPUs (AMD EPYC), summing to 11 min.", "Together these used 27 vCPU-hours.", "These runs were for 3 cuts of its faces together."]}}